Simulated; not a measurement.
{"step": "CHNH2* → NH2* + CH*", "face": "Ru(0001)", "method": "r²SCAN+rVV10 single points in two plane-wave PAW programs, our DFT code and VASP 6.6.1 (at 600 eV, mostly on its GW or hard potentials, with real-space projectors and from a rough start in RPBE), on a saddle and the minima on its two sides, as rev-vdW-DF2 made them from a learned potential's path. They share the slab of 64 atoms, the k-mesh and the smearing. Both values are without spin, so that they can be compared. rev-vdW-DF2 found no moment at the saddle, though r²SCAN may have a lower, magnetic state. The minima needn't be the lowest states of the reactants and products, and a star marks what is adsorbed. This tests the programs, and says nothing of the functional's own error.", "bonded": {"before": "C to 2 Ru; N to 1 Ru", "top": "C to 3 Ru; N to 1 Ru", "after": "C to 3 Ru; N to 2 Ru"}, "top_above_the_minimum_before_it_eV": {"our DFT code": 0.88, "VASP": 0.882, "difference": "0.002 eV, 0.2% of their mean size"}, "top_above_the_minimum_after_it_eV": {"our DFT code": 1.787, "VASP": 1.787, "difference": "0.000 eV, 0.0% of their mean size"}, "run_times": ["r²SCAN+rVV10 single point on a slab in our DFT code, with a search for lower electronic states, 3 runs (69 atoms): 181 to 236 s each on 16 vCPUs (AMD EPYC)."]}